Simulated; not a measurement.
{"material": "P6₃mc BeO(11-20) on R3m GeTe(11-20)", "family": "junctions of semiconductors and insulators", "design": {"substrate": "GeTe", "film": "BeO", "fit": 1}, "method": "One abrupt interface between two stoichiometric slabs in vacuum, at 0 K, with the film strained to the substrate. Indices are on the axes of each space group's standard setting. Each crystal was relaxed beforehand in r²SCAN+rVV10 in VASP. The learned potential PET-MAD ranked its faces and endings, and with D3 chose the arrangement, and but for magnetic metals and some other magnets set the film's thinning and inner displacements and each slab's far face, which DFT holds as they are. r²SCAN+rVV10 in our DFT code (PAW, 480 eV, dipole correction) relaxed up to 6 Å on each side of the interface, and the same atoms of each slab alone, for up to three pairs of endings. The values are those of the pair with the highest work of separation less the cost of its two cuts, which is the potential's. Band edges are those of the unstrained bulk crystals in HSE06, plus any spin–orbit shift, lined up by the atoms' potentials in each slab's middle, and followed to the interface along any field there. The spin–orbit shifts of GeTe are HSE06's own, on that build. They're how far the whole zone's edges move, against the mean potential, when the coupling is turned on.", "check_against_measurements": {"summary": "The valence offsets were compared with published measurements on 103 pairs, whatever face was measured, and the conduction offsets on 40, many of them derived from measured gaps. They were 0.91 and 0.93 eV off (root mean square). Half of the valence offsets were within 0.38 eV, but 19 missed by over 1 eV, and the worst by 3.9 eV. Sorted afterwards, those with a face that is said to be made neutral by a partly filled plane, or with a warning of a field, did no better than predicting no change, and those with a gap of over 6 eV were about 1.2 eV off. The work and the dipole are unchecked. About a fifth of the library was added after this comparison: most of its magnets, ordered alloys and semimetals, every crystal of over 24 atoms, and those with Pr, Nd or a noble gas.", "properties": {"valence offset": {"bar": "missed, with a mean error in a change of 0.92 eV, against a bar of 0.35 and 1.76 for predicting no change", "least_change_taken_as_resolved": "0.95 eV"}, "conduction offset": {"bar": "missed, with a mean error in a change of 0.70 eV, against a bar of 0.35 and 1.42 for predicting no change", "least_change_taken_as_resolved": "0.95 eV"}}}, "known_limit": "Our DFT code often warns that a k-mesh, which is shifted off Γ, lacks the crystal's symmetry. For 107 bulk crystals with that warning, the HSE06 gaps were within 0.1 eV of VASP's. Its effect on the slabs is untested.", "warnings": ["Nothing tests how far the two crystals would react in time, or whether this interface could be grown. Other faces, endings or oxygen contents can give very different values."], "caution": "Some of these results are doubtful; see the notes after them.", "substrate": {"formula": "GeTe", "space_group": "R3m", "lattice_lengths_A": [4.177, 4.177, 10.751], "face": "(11-20)", "cells_in_the_ending": 1, "outer_planes_before_relaxing": "GeTe, GeTe at 2.1 Å", "on_the_relaxed_bare_face": "each element's outermost atom lies at a depth of 0.0 Å for Te and 0.2 Å for Ge", "hse06_gap_eV": 0.6, "r2scan_rvv10_gap_without_spin_orbit_coupling_eV": 0.55, "spin_orbit_coupling_included": true, "bare_ionisation_energy_eV": 4.68, "bare_electron_affinity_eV": 4.08}, "film": {"formula": "BeO", "space_group": "P6_3mc", "lattice_lengths_A": [2.689, 2.689, 4.366], "face": "(11-20)", "cells_in_the_ending": 1, "outer_planes_before_relaxing": "Be₂O₂, Be₂O₂ at 1.3 Å, Be₂O₂ at 2.7 Å", "on_the_relaxed_bare_face": "each element's outermost atom lies at a depth of 0.0 Å for O and 0.2 Å for Be", "note": "The lattice lengths are the unstrained crystal's, and the bare levels the strained film's.", "hse06_gap_eV": 9.59, "r2scan_rvv10_gap_without_spin_orbit_coupling_eV": 8.51, "spin_orbit_coupling_included": false, "bare_ionisation_energy_eV": 8.5, "bare_electron_affinity_eV": -1.09}, "fit": "4 cells of BeO(11-20) on 3 of GeTe(11-20), with [0001] along [1-10-1], in 77.8 Å² and 258 atoms; the film is strained by +0.4% and −4.7% in the plane and +1.4% along its normal", "values": {"valence_offset_eV": -3.82, "conduction_offset_eV": 5.18, "work_of_separation_J_per_m2": 0.26, "shortest_distance_across_A": 3.21, "interface_dipole_eV": 0.01, "alignment": "straddling (type I), with the lower conduction edge in GeTe and the higher valence edge in GeTe"}, "standard_errors": {}, "definitions": {"valence_offset_eV": "The film's valence edge less the substrate's.", "conduction_offset_eV": "The film's conduction edge less the substrate's.", "work_of_separation_J_per_m2": "The energy to part the interface into two relaxed slabs, with the film still strained.", "shortest_distance_across_A": "The shortest distance between an atom of the substrate and one of the film.", "interface_dipole_eV": "How far joining raises the film's levels against the substrate's, from where a common vacuum level puts them."}, "search": ["the learned potential PET-MAD, with D3's dispersion, relaxed 32 placings, and has a work of separation of 0.33 J/m² for this one", "GeTe ends, before relaxing and in one cell of its face, in GeTe, GeTe at 2.1 Å", "BeO ends, before relaxing and in one cell of its face, in Be₂O₂, Be₂O₂ at 1.3 Å, Be₂O₂ at 2.7 Å"], "other_endings": [], "bonding": "shortest distance across 3.21 Å (O–Te, the film's atom first); contacts within 1.17 times their covalent radii and 0.7 Å of both atoms' shortest: none", "structure": {"cell_A": [[4.32, 0.0, 0.0], [0.843, 18.006, 0.0], [0.0, 0.0, 53.76]], "symbols": "Ge Te Ge Te Ge Te Ge Te Ge Te Ge Te Ge Te Ge Te Ge Te Ge Te Ge Te Ge Te Ge Te Ge Te Ge Te Ge Te Ge Te Ge Te Ge Te Ge Te Ge Te Ge Te Ge Te Ge Te Ge Te Ge Te Ge Te Ge Te Ge Te Ge Te Ge Te Ge Te Ge Te Be Be O O Be Be O O Be Be O O Be Be O O Be Be O O Be Be O O Be Be O O Be Be O O Be Be O O Be Be O O Be Be O O Be Be O O Be Be O O Be Be O O Be Be O O Be Be O O Be Be O O Be Be O O Be Be O O Be Be O O Be Be O O Be Be O O Be Be O O Be Be O O Be Be O O Be Be O O Be Be O O Be Be O O Be Be O O Be Be O O Be Be O O Be Be O O Be Be O O Be Be O O Be Be O O Be Be O O Be Be O O Be Be O O Be Be O O Be Be O O Be Be O O Be Be O O Be Be O O Be Be O O Be Be O O Be Be O O Be Be O O Be Be O O", "substrate_atoms": 66, "positions_from_the_learned_potential_A": [[4.3, 6.07, 7.71], [4.1, 2.76, 7.45], [2.08, 2.94, 9.33], [2.08, 5.78, 9.52], [4.51, 6.08, 11.79], [4.14, 2.79, 11.71], [2.28, 2.99, 13.78], [2.13, 5.79, 13.78], [4.58, 5.99, 15.86], [4.15, 2.79, 15.86], [2.28, 2.99, 17.95], [2.13, 5.79, 17.95], [4.58, 5.99, 20.04], [4.15, 2.79, 20.04], [2.28, 2.99, 22.13], [2.13, 5.79, 22.13], [4.54, 6.09, 24.16], [4.14, 2.8, 24.18], [2.08, 2.97, 26.54], [2.09, 5.8, 26.42], [4.33, 6.1, 28.27], [4.1, 2.81, 28.4], [4.58, 12.07, 7.71], [4.39, 8.76, 7.45], [2.36, 8.94, 9.33], [2.36, 11.78, 9.52], [4.79, 12.08, 11.79], [4.42, 8.8, 11.71], [2.56, 8.99, 13.78], [2.41, 11.8, 13.78], [4.86, 11.99, 15.86], [4.43, 8.8, 15.86], [2.56, 8.99, 17.95], [2.41, 11.8, 17.95], [4.86, 11.99, 20.04], [4.43, 8.8, 20.04], [2.56, 8.99, 22.13], [2.41, 11.8, 22.13], [4.81, 12.08, 24.13], [4.44, 8.8, 24.19], [2.34, 8.94, 26.57], [2.34, 11.78, 26.43], [4.56, 12.12, 28.25], [4.42, 8.77, 28.42], [4.02, 0.07, 7.71], [4.67, 14.76, 7.45], [2.64, 14.94, 9.33], [2.65, 17.79, 9.52], [4.23, 0.08, 11.79], [4.7, 14.8, 11.71], [2.84, 14.99, 13.78], [2.7, 17.8, 13.78], [5.14, 17.99, 15.86], [4.71, 14.8, 15.86], [2.84, 14.99, 17.95], [2.7, 17.8, 17.95], [5.14, 17.99, 20.04], [4.71, 14.8, 20.04], [2.84, 14.99, 22.13], [2.7, 17.8, 22.13], [4.25, 0.09, 24.15], [4.71, 14.8, 24.16], [2.64, 14.95, 26.46], [2.66, 17.8, 26.44], [4.04, 0.13, 28.27], [4.66, 14.8, 28.3], [2.8, 3.64, 46.13], [0.81, 6.94, 46.13], [4.29, 3.82, 46.31], [2.3, 6.79, 46.31], [2.81, 6.03, 45.0], [0.57, 4.56, 45.01], [4.44, 6.08, 44.97], [2.2, 4.53, 44.97], [2.7, 3.79, 43.59], [0.69, 6.8, 43.59], [4.33, 3.83, 43.61], [2.32, 6.78, 43.61], [2.81, 6.05, 42.25], [0.58, 4.54, 42.25], [4.44, 6.08, 42.25], [2.21, 4.53, 42.25], [2.7, 3.8, 40.89], [0.68, 6.79, 40.89], [4.33, 3.83, 40.89], [2.31, 6.78, 40.89], [2.81, 6.05, 39.53], [0.58, 4.54, 39.53], [4.44, 6.08, 39.53], [2.21, 4.53, 39.53], [2.7, 3.8, 38.16], [0.68, 6.79, 38.16], [4.33, 3.83, 38.16], [2.31, 6.78, 38.16], [2.81, 6.05, 36.8], [0.58, 4.54, 36.8], [4.44, 6.08, 36.8], [2.21, 4.53, 36.8], [2.7, 3.8, 35.45], [0.68, 6.79, 35.45], [4.33, 3.83, 35.44], [2.31, 6.78, 35.44], [2.81, 6.04, 34.1], [0.58, 4.55, 34.11], [4.44, 6.08, 34.07], [2.21, 4.53, 34.08], [2.7, 3.78, 32.69], [0.67, 6.81, 32.68], [4.33, 3.83, 32.71], [2.3, 6.78, 32.72], [2.9, 5.88, 31.58], [0.7, 4.68, 31.57], [4.39, 6.06, 31.35], [2.19, 4.54, 31.37], [3.01, 8.14, 46.13], [1.02, 11.44, 46.13], [4.5, 8.32, 46.31], [2.51, 11.29, 46.31], [3.02, 10.53, 45.0], [0.78, 9.06, 45.01], [4.65, 10.58, 44.97], [2.41, 9.03, 44.97], [2.91, 8.29, 43.59], [0.9, 11.3, 43.59], [4.54, 8.33, 43.61], [2.53, 11.28, 43.61], [3.02, 10.55, 42.25], [0.79, 9.04, 42.25], [4.65, 10.58, 42.25], [2.42, 9.04, 42.25], [2.91, 8.3, 40.89], [0.89, 11.3, 40.89], [4.54, 8.33, 40.89], [2.52, 11.29, 40.89], [3.02, 10.55, 39.53], [0.79, 9.04, 39.53], [4.65, 10.58, 39.53], [2.42, 9.04, 39.53], [2.91, 8.3, 38.16], [0.89, 11.3, 38.16], [4.54, 8.33, 38.16], [2.52, 11.29, 38.16], [3.02, 10.55, 36.8], [0.79, 9.04, 36.8], [4.65, 10.58, 36.8], [2.42, 9.04, 36.8], [2.91, 8.3, 35.45], [0.89, 11.29, 35.45], [4.54, 8.33, 35.44], [2.52, 11.29, 35.45], [3.02, 10.54, 34.11], [0.79, 9.05, 34.11], [4.65, 10.58, 34.09], [2.42, 9.03, 34.08], [2.91, 8.29, 32.69], [0.89, 11.31, 32.7], [4.54, 8.33, 32.71], [2.51, 11.29, 32.73], [3.11, 10.4, 31.59], [0.9, 9.21, 31.56], [4.6, 10.59, 31.38], [2.4, 9.06, 31.38], [3.22, 12.64, 46.13], [1.23, 15.95, 46.13], [4.71, 12.82, 46.31], [2.72, 15.79, 46.31], [3.23, 15.03, 45.0], [0.99, 13.56, 45.01], [4.86, 15.08, 44.97], [2.62, 13.53, 44.97], [3.12, 12.79, 43.59], [1.11, 15.8, 43.59], [4.75, 12.83, 43.61], [2.74, 15.78, 43.61], [3.23, 15.05, 42.25], [1.0, 13.55, 42.25], [4.86, 15.08, 42.25], [2.63, 13.54, 42.25], [3.12, 12.8, 40.89], [1.1, 15.8, 40.89], [4.75, 12.83, 40.89], [2.74, 15.79, 40.89], [3.23, 15.05, 39.53], [1.0, 13.55, 39.53], [4.86, 15.08, 39.53], [2.63, 13.54, 39.53], [3.12, 12.8, 38.16], [1.1, 15.8, 38.16], [4.75, 12.83, 38.16], [2.74, 15.79, 38.16], [3.23, 15.05, 36.8], [1.0, 13.55, 36.8], [4.86, 15.08, 36.8], [2.63, 13.54, 36.8], [3.13, 12.8, 35.45], [1.11, 15.8, 35.46], [4.75, 12.83, 35.45], [2.73, 15.79, 35.45], [3.23, 15.04, 34.12], [1.01, 13.55, 34.12], [4.86, 15.08, 34.1], [2.63, 13.53, 34.09], [3.13, 12.78, 32.7], [1.1, 15.81, 32.72], [4.76, 12.83, 32.74], [2.72, 15.78, 32.74], [3.33, 14.89, 31.6], [1.13, 13.7, 31.61], [4.82, 15.07, 31.42], [2.62, 13.54, 31.38], [3.43, 17.14, 46.13], [0.59, 2.44, 46.13], [4.92, 17.32, 46.31], [2.09, 2.29, 46.31], [2.6, 1.53, 45.0], [0.36, 0.05, 45.01], [4.23, 1.58, 44.97], [1.99, 0.03, 44.97], [3.34, 17.29, 43.59], [0.48, 2.3, 43.59], [4.96, 17.33, 43.61], [2.1, 2.28, 43.61], [2.59, 1.54, 42.25], [0.37, 0.04, 42.25], [4.23, 1.58, 42.25], [2.0, 0.03, 42.25], [3.33, 17.3, 40.89], [0.47, 2.29, 40.89], [4.96, 17.33, 40.89], [2.1, 2.28, 40.89], [2.59, 1.54, 39.53], [0.37, 0.04, 39.53], [4.23, 1.58, 39.53], [2.0, 0.03, 39.53], [3.33, 17.3, 38.16], [0.47, 2.29, 38.16], [4.96, 17.33, 38.16], [2.1, 2.28, 38.16], [2.59, 1.54, 36.8], [0.37, 0.04, 36.8], [4.23, 1.58, 36.8], [2.0, 0.03, 36.8], [3.34, 17.3, 35.45], [0.47, 2.3, 35.45], [4.96, 17.33, 35.45], [2.1, 2.29, 35.45], [2.6, 1.54, 34.12], [0.37, 0.05, 34.12], [4.22, 1.58, 34.09], [2.0, 0.03, 34.08], [3.34, 17.28, 32.71], [0.46, 2.3, 32.7], [4.97, 17.33, 32.74], [2.09, 2.28, 32.73], [2.69, 1.38, 31.59], [0.5, 0.18, 31.61], [4.18, 1.55, 31.4], [1.99, 0.03, 31.38]], "relaxed_positions_A": [[4.3, 6.07, 7.71], [4.1, 2.76, 7.45], [2.08, 2.94, 9.33], [2.08, 5.78, 9.52], [4.51, 6.08, 11.79], [4.14, 2.79, 11.71], [2.28, 2.99, 13.78], [2.13, 5.79, 13.78], [4.58, 5.99, 15.86], [4.15, 2.79, 15.86], [2.28, 2.99, 17.95], [2.13, 5.79, 17.95], [4.58, 5.99, 20.04], [4.15, 2.79, 20.04], [2.28, 2.99, 22.13], [2.13, 5.79, 22.13], [4.5, 6.09, 24.1], [4.11, 2.79, 24.22], [2.08, 2.96, 26.46], [2.08, 5.81, 26.34], [4.3, 6.09, 28.16], [4.06, 2.81, 28.35], [4.58, 12.07, 7.71], [4.39, 8.76, 7.45], [2.36, 8.94, 9.33], [2.36, 11.78, 9.52], [4.79, 12.08, 11.79], [4.42, 8.8, 11.71], [2.56, 8.99, 13.78], [2.41, 11.8, 13.78], [4.86, 11.99, 15.86], [4.43, 8.8, 15.86], [2.56, 8.99, 17.95], [2.41, 11.8, 17.95], [4.86, 11.99, 20.04], [4.43, 8.8, 20.04], [2.56, 8.99, 22.13], [2.41, 11.8, 22.13], [4.77, 12.07, 24.1], [4.41, 8.79, 24.23], [2.34, 8.94, 26.51], [2.33, 11.8, 26.37], [4.54, 12.13, 28.18], [4.39, 8.74, 28.39], [4.02, 0.07, 7.71], [4.67, 14.76, 7.45], [2.64, 14.94, 9.33], [2.65, 17.79, 9.52], [4.23, 0.08, 11.79], [4.7, 14.8, 11.71], [2.84, 14.99, 13.78], [2.7, 17.8, 13.78], [5.14, 17.99, 15.86], [4.71, 14.8, 15.86], [2.84, 14.99, 17.95], [2.7, 17.8, 17.95], [5.14, 17.99, 20.04], [4.71, 14.8, 20.04], [2.84, 14.99, 22.13], [2.7, 17.8, 22.13], [4.21, 0.08, 24.11], [4.67, 14.78, 24.19], [2.61, 14.95, 26.41], [2.63, 17.82, 26.39], [4.01, 0.14, 28.21], [4.6, 14.78, 28.26], [2.79, 3.64, 46.17], [0.8, 6.94, 46.17], [4.29, 3.82, 46.36], [2.3, 6.79, 46.35], [2.81, 6.03, 45.04], [0.57, 4.56, 45.05], [4.44, 6.08, 45.01], [2.2, 4.53, 45.01], [2.7, 3.79, 43.63], [0.69, 6.8, 43.63], [4.33, 3.83, 43.65], [2.31, 6.78, 43.65], [2.8, 6.05, 42.29], [0.57, 4.54, 42.29], [4.43, 6.08, 42.29], [2.2, 4.53, 42.29], [2.7, 3.79, 40.93], [0.68, 6.79, 40.93], [4.33, 3.83, 40.93], [2.31, 6.78, 40.93], [2.8, 6.05, 39.57], [0.57, 4.54, 39.57], [4.43, 6.08, 39.57], [2.2, 4.53, 39.57], [2.7, 3.79, 38.2], [0.68, 6.79, 38.2], [4.33, 3.83, 38.2], [2.31, 6.78, 38.2], [2.8, 6.05, 36.84], [0.57, 4.54, 36.84], [4.43, 6.08, 36.84], [2.2, 4.53, 36.84], [2.7, 3.8, 35.47], [0.68, 6.79, 35.47], [4.33, 3.83, 35.48], [2.31, 6.78, 35.48], [2.8, 6.05, 34.13], [0.57, 4.55, 34.12], [4.43, 6.08, 34.11], [2.21, 4.53, 34.11], [2.7, 3.78, 32.71], [0.66, 6.81, 32.7], [4.33, 3.83, 32.74], [2.3, 6.78, 32.74], [2.89, 5.89, 31.58], [0.68, 4.67, 31.56], [4.39, 6.06, 31.39], [2.19, 4.54, 31.4], [3.0, 8.14, 46.17], [1.01, 11.44, 46.17], [4.5, 8.32, 46.36], [2.51, 11.29, 46.35], [3.02, 10.53, 45.04], [0.78, 9.06, 45.05], [4.65, 10.58, 45.01], [2.41, 9.03, 45.01], [2.91, 8.29, 43.63], [0.9, 11.3, 43.63], [4.54, 8.33, 43.65], [2.52, 11.28, 43.65], [3.01, 10.55, 42.29], [0.78, 9.04, 42.29], [4.64, 10.58, 42.29], [2.42, 9.03, 42.29], [2.91, 8.3, 40.93], [0.89, 11.29, 40.93], [4.54, 8.33, 40.93], [2.52, 11.29, 40.93], [3.01, 10.55, 39.57], [0.78, 9.04, 39.57], [4.64, 10.58, 39.57], [2.42, 9.03, 39.57], [2.91, 8.3, 38.2], [0.89, 11.29, 38.2], [4.54, 8.33, 38.2], [2.52, 11.29, 38.2], [3.01, 10.55, 36.84], [0.78, 9.04, 36.84], [4.64, 10.58, 36.84], [2.42, 9.03, 36.84], [2.91, 8.3, 35.47], [0.89, 11.29, 35.48], [4.54, 8.33, 35.48], [2.52, 11.28, 35.48], [3.01, 10.54, 34.13], [0.78, 9.04, 34.12], [4.64, 10.58, 34.12], [2.42, 9.03, 34.11], [2.9, 8.29, 32.7], [0.88, 11.31, 32.71], [4.54, 8.34, 32.73], [2.51, 11.29, 32.76], [3.1, 10.41, 31.58], [0.89, 9.19, 31.53], [4.6, 10.59, 31.41], [2.39, 9.06, 31.41], [3.21, 12.64, 46.17], [1.22, 15.94, 46.17], [4.71, 12.82, 46.36], [2.72, 15.79, 46.35], [3.23, 15.03, 45.04], [0.99, 13.56, 45.05], [4.86, 15.08, 45.01], [2.62, 13.53, 45.01], [3.12, 12.79, 43.63], [1.11, 15.8, 43.63], [4.75, 12.83, 43.65], [2.73, 15.78, 43.65], [3.22, 15.05, 42.29], [0.99, 13.55, 42.29], [4.86, 15.08, 42.29], [2.63, 13.54, 42.29], [3.12, 12.8, 40.93], [1.1, 15.8, 40.93], [4.75, 12.83, 40.93], [2.73, 15.79, 40.93], [3.22, 15.05, 39.57], [0.99, 13.55, 39.57], [4.86, 15.08, 39.57], [2.63, 13.54, 39.57], [3.12, 12.8, 38.2], [1.1, 15.8, 38.2], [4.75, 12.83, 38.2], [2.73, 15.79, 38.2], [3.22, 15.05, 36.84], [0.99, 13.55, 36.84], [4.86, 15.08, 36.84], [2.63, 13.54, 36.84], [3.12, 12.8, 35.48], [1.1, 15.8, 35.48], [4.75, 12.83, 35.49], [2.73, 15.79, 35.49], [3.23, 15.05, 34.14], [1.0, 13.55, 34.14], [4.86, 15.08, 34.13], [2.63, 13.53, 34.12], [3.12, 12.78, 32.72], [1.1, 15.81, 32.74], [4.76, 12.83, 32.76], [2.73, 15.78, 32.76], [3.32, 14.9, 31.58], [1.12, 13.69, 31.59], [4.82, 15.07, 31.45], [2.62, 13.54, 31.41], [3.43, 17.14, 46.17], [0.59, 2.44, 46.17], [4.92, 17.32, 46.36], [2.09, 2.29, 46.35], [2.6, 1.53, 45.04], [0.36, 0.05, 45.05], [4.23, 1.58, 45.01], [1.99, 0.03, 45.01], [3.33, 17.29, 43.63], [0.47, 2.3, 43.63], [4.96, 17.33, 43.65], [2.1, 2.28, 43.65], [2.59, 1.54, 42.29], [0.36, 0.04, 42.29], [4.22, 1.58, 42.29], [1.99, 0.03, 42.29], [3.33, 17.3, 40.93], [0.47, 2.29, 40.93], [4.96, 17.33, 40.93], [2.1, 2.28, 40.93], [2.59, 1.54, 39.57], [0.36, 0.04, 39.57], [4.22, 1.58, 39.57], [1.99, 0.03, 39.57], [3.33, 17.3, 38.2], [0.47, 2.29, 38.2], [4.96, 17.33, 38.2], [2.1, 2.28, 38.2], [2.59, 1.54, 36.84], [0.36, 0.04, 36.84], [4.22, 1.58, 36.84], [1.99, 0.03, 36.84], [3.33, 17.3, 35.48], [0.47, 2.29, 35.48], [4.96, 17.33, 35.49], [2.1, 2.28, 35.48], [2.59, 1.54, 34.13], [0.37, 0.05, 34.14], [4.22, 1.58, 34.12], [2.0, 0.03, 34.12], [3.34, 17.28, 32.72], [0.46, 2.3, 32.71], [4.97, 17.33, 32.76], [2.09, 2.28, 32.75], [2.68, 1.39, 31.58], [0.49, 0.17, 31.59], [4.18, 1.54, 31.43], [1.99, 0.03, 31.4]], "largest_force_eV_per_A": 0.051}, "notes_on_the_results": {"warnings": ["The comparison with measurements had no search of the whole zone, and took every spin–orbit shift from r²SCAN, so it doesn't test how the edges of GeTe are found here."]}, "run_times": ["structure search with the learned potential PET-MAD and D3 (258 atoms): 560 s on 16 vCPUs (AMD EPYC).", "r²SCAN+rVV10 potentials and edges of a bulk crystal in our DFT code, 2 runs (2 to 4 atoms): 3 to 11 s each on 16 vCPUs (AMD EPYC).", "HSE06 band edges of a bulk crystal in our DFT code, 2 runs (2 to 4 atoms): 4 to 11 s each on 16 vCPUs (AMD EPYC).", "r²SCAN+rVV10 relaxation of a slab in our DFT code, 3 runs (66 to 258 atoms): 121 to 1,158 s each on 16 vCPUs (AMD EPYC).", "r²SCAN+rVV10 single point of a slab in our DFT code, 3 runs (66 to 258 atoms): 79 to 797 s each on 16 vCPUs (AMD EPYC, Intel Xeon).", "HSE06 band edges of GeTe, at listed points and over the zone, in our DFT code (2 atoms): 11 s on 16 vCPUs (AMD EPYC).", "HSE06 band edges of GeTe over the zone, without and with spin–orbit coupling, each started from r²SCAN, in our DFT code (2 atoms): 110 s on 16 vCPUs (Intel Xeon).", "HSE06 band edges of BeO, at listed points and over the zone, in our DFT code (4 atoms): 6 s on 16 vCPUs (AMD EPYC)."]}